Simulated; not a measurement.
{"material": "Pm-3m HoTl(110) on I-4 ZnAl₂Se₄(100)", "family": "metals on semiconductors and insulators", "design": {"substrate": "ZnAl2Se4", "film": "HoTl", "fit": 1}, "method": "One abrupt interface between two stoichiometric slabs in vacuum, at 0 K, with the film strained to the substrate. Indices are on the axes of each space group's standard setting. Each crystal was relaxed beforehand in r²SCAN+rVV10 in VASP. The learned potential PET-MAD ranked its faces and endings, and with D3 chose the arrangement, and but for magnetic metals and some other magnets set the film's thinning and inner displacements and each slab's far face, which DFT holds as they are. r²SCAN+rVV10 in our DFT code (PAW, 480 eV, dipole correction) relaxed up to 6 Å on each side of the interface, and the same atoms of each slab alone, for up to three pairs of endings. The values are those of the pair with the highest work of separation less the cost of its two cuts, which is the potential's less what the bare slabs gain in DFT. Band edges are those of the unstrained bulk crystals in HSE06, plus any spin–orbit shift from r²SCAN in VASP, lined up by the atoms' potentials in each slab's middle, and followed to the interface along any field there.", "check_against_measurements": {"summary": "The barriers were compared with published measurements on 249 pairs, whatever face was measured and with a pair's two barriers related by its measured gap, and were 0.45 eV off for electrons and 0.53 for holes (root mean square), with the largest misses on wide gaps. Their differences between two substrates under one metal beat predicting none, though for electrons only narrowly without the gaps of over 5 eV, but those between two metals on one substrate didn't: they were 0.44 eV off against 0.38, though 70% of those measured at 0.2 eV or more had the right sign. The works were compared with those of 62 pairs, mostly from liquid drops on ceramics or glass and then raised by 28% (the median by which the solid metals' calculated surface energies exceed their liquids' measured surface tensions), and were 0.76 J/m² too high on average, most of all on nitrides, SiC and diamond, and their differences were worse than predicting none (1.04 against 0.54 J/m²). The dipole is unchecked. Where two metals' barriers were calculated to differ by 0.65 eV or more, the measured difference was typically a third of that, so a ranking of metals is the calculation's, and may not hold in real contacts. The 25 electron barriers that were calculated at 0.6 eV or less, with 1.5 eV or more for holes, were 0.5 eV too low on average. About a fifth of the library was added after this comparison: most of its magnets, ordered alloys and semimetals, every crystal of over 24 atoms, and those with Pr, Nd or a noble gas. Eleven electron barriers with those metals, seven of them Cr's, were then 0.77 eV off, or 0.43 without Cr on BN, which was 2.2 eV too low. Three more were stopped unfinished.", "properties": {"electron barrier": {"bar": "missed, with an error in a change of substrate of 0.63 eV, against a bar of 0.40 and 1.31 for predicting no change", "least_change_taken_as_resolved": "0.65 eV"}, "hole barrier": {"bar": "missed, with an error in a change of substrate of 0.80 eV, against a bar of 0.40 and 1.71 for predicting no change", "least_change_taken_as_resolved": "0.8 eV"}}, "failed": {"a barrier's change between two metals on one substrate": "an error of 0.44 eV, against a bar of 0.40 and 0.38 for predicting no change", "work of separation": "an error in a change of 1.04 J/m², against a bar of 0.45 and 0.54 for predicting no change"}}, "known_limit": "Against measurements of liquid metals on crystals with a gap, this method's works of separation did worse than predicting no change. They are those of ideal, clean faces, and can be many times the measured ones, above all on diamond, SiC and nitrides. Where our DFT code holds a lanthanide's 4f shell in the core, it uses pslibrary's PAW files with an added f projector. That projector was set by agreement with VASP, so a repeat in VASP isn't wholly independent. Our DFT code often warns that a k-mesh, which is shifted off Γ, lacks the crystal's symmetry. For 107 bulk crystals with that warning, the HSE06 gaps were within 0.1 eV of VASP's. Its effect on the slabs is untested.", "warnings": ["The 4f electrons of Ho are held in the core, as for a trivalent atom, by pslibrary's PAW files with an added f projector that was set by agreement with VASP.", "Nothing tests how far the two crystals would react in time, or whether this interface could be grown. Other faces, endings or oxygen contents can give very different values."], "caution": "Some of these results are doubtful; see the notes after them.", "substrate": {"formula": "ZnAl2Se4", "space_group": "I-4", "lattice_lengths_A": [5.543, 5.543, 10.852], "face": "(100)", "cells_in_the_ending": 1, "outer_planes_before_relaxing": "Se₂, ZnAl₂ at 1.5 Å, Se₄ at 2.8 Å (the cut goes through a plane of Se₄, and leaves it partly filled, with Se₂)", "on_the_relaxed_bare_face": "each element's outermost atom lies at a depth of 0.0 Å for Se, 1.3 Å for Al and 1.8 Å for Zn", "hse06_gap_eV": 3.23, "r2scan_rvv10_gap_without_spin_orbit_coupling_eV": 2.89, "spin_orbit_coupling_included": true, "bare_ionisation_energy_eV": 7.28, "bare_electron_affinity_eV": 4.05}, "film": {"formula": "HoTl", "space_group": "Pm-3m", "lattice_lengths_A": [3.731, 3.731, 3.731], "face": "(110)", "cells_in_the_ending": 1, "outer_planes_before_relaxing": "HoTl, HoTl at 2.6 Å", "on_the_relaxed_bare_face": "each element's outermost atom lies at a depth of 0.0 Å for Tl and 0.1 Å for Ho", "note": "The lattice lengths are the unstrained crystal's, and the bare levels the strained film's.", "bare_work_function_eV": 3.77}, "fit": "6 cells of HoTl(110) on 2 of ZnAl₂Se₄(100), with [1-10] along [001], in 120.3 Å² and 158 atoms; the film is strained by +2.8% and −1.0% in the plane and −0.2% along its normal", "values": {"electron_barrier_eV": 1.21, "hole_barrier_eV": 2.02, "work_of_separation_J_per_m2": 1.19, "shortest_distance_across_A": 2.71, "interface_dipole_eV": -1.49}, "standard_errors": {}, "definitions": {"electron_barrier_eV": "The substrate's conduction edge less the Fermi level.", "hole_barrier_eV": "The Fermi level less the substrate's valence edge.", "work_of_separation_J_per_m2": "The energy to part the interface into two relaxed slabs, with the film still strained.", "shortest_distance_across_A": "The shortest distance between an atom of the substrate and one of the film.", "interface_dipole_eV": "How far joining raises the film's levels against the substrate's, from where a common vacuum level puts them."}, "search": ["the learned potential PET-MAD, with D3's dispersion, relaxed 32 placings, and has a work of separation of 1.21 J/m² for this one", "ZnAl₂Se₄ ends, before relaxing and in one cell of its face, in Se₂, ZnAl₂ at 1.5 Å, Se₄ at 2.8 Å (the cut goes through a plane of Se₄, and leaves it partly filled, with Se₂)", "HoTl ends, before relaxing and in one cell of its face, in HoTl, HoTl at 2.6 Å", "the potential has no spin, and was given Y in place of Ho"], "other_endings": [], "bonding": "shortest distance across 2.71 Å (Ho–Se, the film's atom first); contacts within 1.17 times their covalent radii and 0.7 Å of both atoms' shortest: Ho–Se 9.1 per nm² at 2.71–3.04 Å, Tl–Zn 0.8 per nm² at 2.97 Å, Tl–Se 0.8 per nm² at 3.02 Å, Ho–Zn 2.5 per nm² at 3.06–3.17 Å, Ho–Al 2.5 per nm² at 3.16–3.18 Å", "structure": {"cell_A": [[0.0, 10.852, 0.0], [-11.086, 0.0, 0.0], [0.0, 0.0, 46.08]], "symbols": "Se Se Zn Al Al Se Se Se Se Zn Al Al Se Se Se Se Zn Al Al Se Se Se Se Zn Al Al Se Se Se Se Zn Al Al Se Se Se Se Zn Al Al Se Se Se Se Zn Al Al Se Se Se Se Zn Al Al Se Se Se Se Zn Al Al Se Se Se Se Zn Al Al Se Se Se Se Zn Al Al Se Se Se Se Zn Al Al Se Se Se Se Zn Al Al Se Se Se Se Zn Al Al Se Se Ho Tl Ho Tl Ho Tl Ho Tl Ho Tl Ho Tl Ho Tl Ho Tl Ho Tl Ho Tl Ho Tl Ho Tl Ho Tl Ho Tl Ho Tl Ho Tl Ho Tl Ho Tl Ho Tl Ho Tl Ho Tl Ho Tl Ho Tl Ho Tl Ho Tl Ho Tl Ho Tl Ho Tl Ho Tl Ho Tl", "substrate_atoms": 98, "positions_from_the_learned_potential_A": [[-4.08, 1.28, 7.03], [-1.43, 4.14, 7.15], [-5.19, 0.46, 8.87], [-5.91, 4.98, 8.97], [-2.8, 2.65, 8.38], [-1.41, 6.88, 9.92], [-4.09, 9.42, 9.98], [-4.13, 3.95, 10.04], [-1.45, 1.47, 10.07], [-2.78, 5.45, 11.42], [-2.76, 10.84, 11.39], [-5.53, 8.15, 11.4], [-4.17, 1.41, 12.72], [-1.31, 3.99, 12.77], [-1.46, 9.42, 12.81], [-4.14, 6.86, 12.86], [-5.54, 0.0, 14.18], [-0.0, 5.43, 14.18], [-2.77, 2.71, 14.18], [-1.4, 6.86, 15.49], [-4.08, 9.42, 15.54], [-4.23, 3.99, 15.58], [-1.37, 1.43, 15.64], [-2.77, 5.43, 16.95], [-2.77, 0.0, 16.95], [-5.54, 8.14, 16.95], [-4.17, 1.43, 18.26], [-1.31, 3.99, 18.32], [-1.46, 9.42, 18.35], [-4.14, 6.86, 18.41], [-5.54, 0.0, 19.72], [-5.54, 5.43, 19.72], [-2.77, 2.71, 19.72], [-1.44, 6.89, 20.99], [-4.13, 9.36, 21.09], [-4.26, 3.98, 21.14], [-1.4, 1.41, 21.19], [-2.82, 5.46, 22.41], [-2.83, 10.81, 22.44], [-5.56, 8.16, 22.58], [-4.21, 1.19, 23.92], [-1.35, 4.0, 23.67], [-1.37, 9.51, 23.86], [-4.13, 6.84, 24.06], [-5.26, 10.46, 25.65], [-5.76, 5.69, 25.72], [-2.64, 2.56, 25.04], [-4.2, 3.72, 26.48], [-1.04, 1.52, 26.52], [-9.62, 1.28, 7.03], [-6.97, 4.14, 7.15], [-10.74, 0.46, 8.87], [-0.37, 4.98, 8.97], [-8.35, 2.65, 8.38], [-6.95, 6.88, 9.92], [-9.63, 9.42, 9.98], [-9.67, 3.95, 10.04], [-6.99, 1.47, 10.07], [-8.33, 5.45, 11.42], [-8.3, 10.84, 11.39], [-11.08, 8.15, 11.4], [-9.71, 1.41, 12.72], [-6.85, 3.99, 12.77], [-7.0, 9.42, 12.81], [-9.68, 6.86, 12.86], [0.0, 0.0, 14.18], [-5.54, 5.43, 14.18], [-8.31, 2.71, 14.18], [-6.95, 6.86, 15.49], [-9.63, 9.42, 15.54], [-9.77, 3.99, 15.58], [-6.91, 1.43, 15.64], [-8.31, 5.43, 16.95], [-8.31, 0.0, 16.95], [0.0, 8.14, 16.95], [-9.72, 1.43, 18.26], [-6.85, 3.99, 18.32], [-7.0, 9.42, 18.35], [-9.68, 6.86, 18.41], [0.0, 0.0, 19.72], [0.0, 5.43, 19.72], [-8.31, 2.71, 19.72], [-6.9, 6.92, 21.04], [-9.59, 9.42, 21.06], [-9.75, 4.01, 21.14], [-6.89, 1.42, 21.21], [-8.23, 5.45, 22.42], [-8.28, 10.83, 22.51], [-0.02, 8.17, 22.4], [-9.8, 1.33, 23.71], [-6.71, 4.22, 23.85], [-7.02, 9.37, 24.06], [-9.82, 6.77, 23.83], [-10.31, 10.36, 25.55], [-0.59, 5.64, 25.27], [-8.4, 2.92, 24.82], [-9.72, 4.36, 26.26], [-7.45, 1.47, 26.44], [-2.35, 7.77, 38.9], [-4.2, 10.48, 39.05], [-2.35, 10.48, 36.24], [-4.2, 7.77, 36.23], [-2.35, 7.76, 33.58], [-4.2, 10.47, 33.58], [-2.37, 10.74, 30.78], [-4.19, 8.1, 30.9], [-2.53, 8.16, 26.12], [-4.0, 10.53, 28.16], [-2.35, 2.34, 38.9], [-4.2, 5.05, 39.05], [-2.35, 5.05, 36.24], [-4.2, 2.34, 36.23], [-2.35, 2.33, 33.58], [-4.2, 5.05, 33.58], [-2.31, 5.31, 31.03], [-4.18, 2.63, 31.02], [-2.33, 2.97, 28.48], [-3.75, 6.18, 28.36], [-6.05, 7.77, 38.9], [-7.9, 10.48, 39.05], [-6.04, 10.48, 36.24], [-7.89, 7.77, 36.23], [-6.04, 7.76, 33.58], [-7.89, 10.47, 33.58], [-6.15, 10.65, 30.87], [-7.89, 7.94, 30.84], [-6.01, 8.12, 27.96], [-8.39, 9.99, 28.19], [-6.05, 2.34, 38.9], [-7.9, 5.05, 39.05], [-6.04, 5.05, 36.24], [-7.89, 2.34, 36.23], [-6.04, 2.33, 33.58], [-7.89, 5.05, 33.58], [-5.95, 5.31, 30.87], [-7.98, 2.56, 30.85], [-5.9, 2.49, 28.41], [-7.46, 5.37, 28.11], [-9.74, 7.77, 38.9], [-0.51, 10.48, 39.05], [-9.74, 10.48, 36.24], [-0.5, 7.77, 36.23], [-9.74, 7.76, 33.58], [-0.5, 10.47, 33.58], [-9.81, 10.59, 30.91], [-0.55, 8.0, 30.97], [-9.5, 7.5, 26.56], [-0.58, 9.57, 28.25], [-9.74, 2.34, 38.9], [-0.51, 5.05, 39.05], [-9.74, 5.05, 36.24], [-0.5, 2.34, 36.23], [-9.74, 2.33, 33.58], [-0.5, 5.05, 33.58], [-9.74, 5.33, 30.69], [-0.35, 2.54, 30.81], [-9.76, 2.15, 28.07], [-0.68, 6.1, 28.34]], "relaxed_positions_A": [[-4.08, 1.28, 7.03], [-1.43, 4.14, 7.15], [-5.19, 0.46, 8.87], [-5.91, 4.98, 8.97], [-2.8, 2.65, 8.38], [-1.41, 6.88, 9.92], [-4.09, 9.42, 9.98], [-4.13, 3.95, 10.04], [-1.45, 1.47, 10.07], [-2.78, 5.45, 11.42], [-2.76, 10.84, 11.39], [-5.53, 8.15, 11.4], [-4.17, 1.41, 12.72], [-1.31, 3.99, 12.77], [-1.46, 9.42, 12.81], [-4.14, 6.86, 12.86], [-5.54, 0.0, 14.18], [0.0, 5.43, 14.18], [-2.77, 2.71, 14.18], [-1.4, 6.86, 15.49], [-4.08, 9.42, 15.54], [-4.23, 3.99, 15.58], [-1.37, 1.43, 15.64], [-2.77, 5.43, 16.95], [-2.77, 0.0, 16.95], [-5.54, 8.14, 16.95], [-4.17, 1.43, 18.26], [-1.31, 3.99, 18.32], [-1.46, 9.42, 18.35], [-4.14, 6.86, 18.41], [-5.54, 0.0, 19.72], [-5.54, 5.43, 19.72], [-2.77, 2.71, 19.72], [-1.43, 6.87, 20.99], [-4.1, 9.39, 21.07], [-4.28, 3.95, 21.11], [-1.4, 1.4, 21.19], [-2.84, 5.42, 22.4], [-2.83, 10.82, 22.49], [-5.55, 8.18, 22.54], [-4.2, 1.11, 24.07], [-1.38, 3.94, 23.65], [-1.37, 9.49, 23.89], [-4.12, 6.83, 23.97], [-4.94, 10.0, 25.68], [-5.81, 5.96, 25.77], [-2.63, 2.56, 25.11], [-4.18, 3.78, 26.53], [-1.0, 1.6, 26.61], [-9.62, 1.28, 7.03], [-6.97, 4.14, 7.15], [-10.74, 0.46, 8.87], [-0.37, 4.98, 8.97], [-8.35, 2.65, 8.38], [-6.95, 6.88, 9.92], [-9.63, 9.42, 9.98], [-9.67, 3.95, 10.04], [-6.99, 1.47, 10.07], [-8.33, 5.45, 11.42], [-8.3, 10.84, 11.39], [-11.08, 8.15, 11.4], [-9.71, 1.41, 12.72], [-6.85, 3.99, 12.77], [-7.0, 9.42, 12.81], [-9.68, 6.86, 12.86], [0.0, 0.0, 14.18], [-5.54, 5.43, 14.18], [-8.31, 2.71, 14.18], [-6.95, 6.86, 15.49], [-9.63, 9.42, 15.54], [-9.77, 3.99, 15.58], [-6.91, 1.43, 15.64], [-8.31, 5.43, 16.95], [-8.31, 0.0, 16.95], [0.0, 8.14, 16.95], [-9.72, 1.43, 18.26], [-6.85, 3.99, 18.32], [-7.0, 9.42, 18.35], [-9.68, 6.86, 18.41], [0.0, 0.0, 19.72], [0.0, 5.43, 19.72], [-8.31, 2.71, 19.72], [-6.91, 6.91, 21.02], [-9.61, 9.43, 21.06], [-9.74, 4.01, 21.14], [-6.88, 1.44, 21.19], [-8.2, 5.44, 22.46], [-8.27, 10.84, 22.51], [-0.02, 8.19, 22.41], [-9.77, 1.31, 23.77], [-6.69, 4.28, 23.96], [-6.98, 9.41, 23.99], [-9.78, 6.82, 23.82], [-10.2, 10.2, 25.55], [-0.62, 5.7, 25.13], [-8.42, 2.96, 24.87], [-9.8, 4.44, 26.18], [-7.56, 1.6, 26.63], [-2.31, 8.24, 38.94], [-4.16, 10.95, 39.08], [-2.3, 10.95, 36.28], [-4.15, 8.24, 36.27], [-2.3, 8.23, 33.61], [-4.15, 10.94, 33.61], [-2.24, 10.87, 30.89], [-4.13, 8.31, 30.95], [-2.53, 7.99, 26.15], [-4.17, 10.76, 28.44], [-2.31, 2.81, 38.94], [-4.16, 5.52, 39.08], [-2.3, 5.52, 36.28], [-4.15, 2.81, 36.27], [-2.3, 2.8, 33.61], [-4.15, 5.52, 33.61], [-2.28, 5.47, 31.09], [-4.16, 2.67, 31.08], [-2.35, 3.01, 28.55], [-3.79, 6.17, 28.5], [-6.0, 8.24, 38.94], [-7.85, 10.95, 39.08], [-6.0, 10.95, 36.28], [-7.85, 8.24, 36.27], [-6.0, 8.23, 33.61], [-7.85, 10.94, 33.61], [-6.15, 10.81, 30.92], [-7.83, 8.07, 30.92], [-5.99, 8.18, 28.02], [-8.47, 10.02, 28.17], [-6.0, 2.81, 38.94], [-7.85, 5.52, 39.08], [-6.0, 5.52, 36.28], [-7.85, 2.81, 36.27], [-6.0, 2.8, 33.61], [-7.85, 5.52, 33.61], [-5.84, 5.48, 31.0], [-7.96, 2.65, 30.92], [-5.93, 2.74, 28.47], [-7.61, 5.51, 28.48], [-9.7, 8.24, 38.94], [-0.46, 10.95, 39.08], [-9.69, 10.95, 36.28], [-0.46, 8.24, 36.27], [-9.69, 8.23, 33.61], [-0.46, 10.94, 33.61], [-9.77, 10.75, 30.88], [-0.46, 8.08, 31.04], [-9.49, 7.43, 26.62], [-0.69, 9.63, 28.26], [-9.7, 2.81, 38.94], [-0.46, 5.52, 39.08], [-9.69, 5.52, 36.28], [-0.46, 2.81, 36.27], [-9.69, 2.8, 33.61], [-0.46, 5.52, 33.61], [-9.71, 5.45, 30.84], [-0.36, 2.65, 30.91], [-9.79, 2.4, 28.15], [-0.65, 6.1, 28.47]], "largest_force_eV_per_A": 0.068}, "notes_on_the_results": {"warnings": ["ZnAl₂Se₄'s bare levels, and so the dipole, are those of its partly filled plane, and may be far from a real surface's. So may the line-up, where the crystals hardly bond.", "The joined cell has rearranged, moving an atom of Ho in HoTl by 2.2 Å, and another search could end elsewhere.", "The crystals have begun to react or mix, and the values include that. These atoms have lost at least half of their shortest bonds to their own crystal, and are bonded to the other: 2 Se of ZnAl₂Se₄ (from Zn to Ho)."]}, "run_times": ["structure search with the learned potential PET-MAD and D3 (158 atoms): 305 s on 16 vCPUs (AMD EPYC).", "r²SCAN+rVV10 potentials and edges of a bulk crystal in our DFT code (7 atoms): 7 s on 16 vCPUs (AMD EPYC).", "HSE06 band edges of a bulk crystal in our DFT code (7 atoms): 12 s on 16 vCPUs (AMD EPYC).", "r²SCAN+rVV10 relaxation of a slab in our DFT code, 3 runs (60 to 158 atoms): 61 to 3,169 s each on 16 vCPUs (AMD EPYC, Intel Xeon).", "r²SCAN+rVV10 single point of a slab in our DFT code (158 atoms): 756 s on 60 vCPUs (Intel Xeon).", "r²SCAN+rVV10 single point of a slab in our DFT code, 2 runs (60 to 98 atoms): 124 to 164 s each on 16 vCPUs (AMD EPYC, Intel Xeon)."]}